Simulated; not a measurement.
{"series": "Pairs of an interstitial O with a defect on a site of Si in 4H-SiC, at the charge -2", "what_changes": "the partner", "about": "These values are gathered from the members' own records, and the series may have further members that aren't given here. A pair of members is compared in the methods that have both. The methods disagree on it if two put it in opposite orders, each by more than any stated margin, and it's otherwise too close to tell if one is within that margin. Signs are counted likewise. A percentage is null where the mean size is within the margin. Agreement between methods doesn't show that they're right.", "quantities": [{"quantity": "the relaxation volume with the Fermi level tied to the valence band's edge, in Å³", "methods_and_checks": ["Plane-wave PAW DFT, from supercells' stresses, with each method on its own lattice. Against measurements, and as a share of their mean size, HSE06 missed the volumes of 12 dopants in Si, Ge, GaAs and diamond by 20% on average, the pressure shifts of 16 levels in Si, Ge, GaAs and InP by 19%, and the traceless dipoles of 6 defects in Si and diamond by 26%, with every clear sign right. Most of those levels' shifts are largely the band's own. No other host was checked, and so no oxide or nitride."], "members": [{"member": "Be on a site of Si", "HSE06": 7.7, "DD-r²SCAN": 7.9, "r²SCAN": 7.8, "HSEsol": 7.5}, {"member": "Mg on a site of Si", "HSE06": 18.2, "DD-r²SCAN": 18.3, "r²SCAN": 18.3}, {"member": "Ti on a site of Si", "HSE06": 14.8, "DD-r²SCAN": 15.0, "r²SCAN": 15.0}], "agreement": {"margin": 0.7, "all methods": {"on_each_member's_sign": {"agree": 3, "disagree": 0}, "on_each_pair's_order": {"agree": 3, "disagree": 0}}, "DD-r²SCAN against HSE06": {"on_each_member's_sign": {"agree": 3, "disagree": 0}, "on_each_pair's_order": {"agree": 3, "disagree": 0}, "mean_difference": 0.167, "mean_absolute_difference_as_percent_of_the_mean_size": 1.2, "mean_absolute_difference_in_changes_between_members_as_percent_of_their_mean_size": 1.0}, "r²SCAN against HSE06": {"on_each_member's_sign": {"agree": 3, "disagree": 0}, "on_each_pair's_order": {"agree": 3, "disagree": 0}, "mean_difference": 0.133, "mean_absolute_difference_as_percent_of_the_mean_size": 1.0, "mean_absolute_difference_in_changes_between_members_as_percent_of_their_mean_size": 1.0}}}]}